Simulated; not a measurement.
{"series": "Adsorption of RuCp2 on bixbyite Y₂O₃(111)", "what_changes": "how the surface is ended", "about": "These values are gathered from the members' own records, and the series may have further members that aren't given here. A pair of members is compared in the methods that have both. The methods disagree on it if two put it in opposite orders, each by more than any stated margin, and it's otherwise too close to tell if one is within that margin. Signs are counted likewise. A percentage is null where the mean size is within the margin. Agreement between methods doesn't show that they're right.", "quantities": [{"quantity": "adsorption energy, in eV", "methods_and_checks": ["Plane-wave PAW DFT, with one adsorbate in a periodic slab's cell. A learned potential proposed the poses, r²SCAN+rVV10 relaxed the best, and the other functionals took its lowest structure, which they relaxed again on metals and left as it was elsewhere, so another form may be lower in them. Each value is for the lowest structure found in which the adsorbate stays whole, counted from the clean slab and the free adsorbate, and is negative for binding. A member that reacted in every start, or in effect in its lowest structure, is missing. Reactions weren't searched for and no barrier was calculated, so a member with no remark on a lower product may be only metastable too. Members can also differ in their cell, as each one's coverage shows, and unlike surfaces in their slab's thickness and in how fully they're ended."], "members": [{"member": "bare bixbyite Y₂O₃(111)", "note": "0.5 per nm²; C bonded to the surface's Y at 2.95 Å; its class is unchecked against measurements", "r²SCAN+rVV10": -1.19, "rev-vdW-DF2": -0.99, "RPBE-D3": -1.0, "HSE06-D3": -1.32, "ωB97M-V": -1.24}, {"member": "fluorinated bixbyite Y₂O₃(111), with 3.1 bridging F per nm²", "note": "0.5 per nm²; C bonded to the surface's Y at 3.02 Å; its class is unchecked against measurements", "r²SCAN+rVV10": -1.17, "rev-vdW-DF2": -0.99, "RPBE-D3": -1.06, "HSE06-D3": -1.36, "ωB97M-V": -1.21}, {"member": "fluorinated bixbyite Y₂O₃(111), with 9.3 F per nm²", "note": "0.5 per nm²; C bonded to the surface's Y at 2.90 Å; its class is unchecked against measurements", "r²SCAN+rVV10": -0.64, "rev-vdW-DF2": -0.49, "RPBE-D3": -0.48, "HSE06-D3": -0.71, "ωB97M-V": -0.64}, {"member": "hydroxylated bixbyite Y₂O₃(111), with 3.1 bridging OH per nm²", "note": "0.5 per nm²; H partly bonded to the surface's Y at 2.65 Å; its class is unchecked against measurements", "r²SCAN+rVV10": -0.94, "rev-vdW-DF2": -0.74, "RPBE-D3": -0.89, "HSE06-D3": -1.14, "ωB97M-V": -0.99}], "agreement": {"margin": 0.05, "all methods": {"on_each_member's_sign": {"agree": 4, "disagree": 0}, "on_each_pair's_order": {"agree": 5, "disagree": 0, "too_close_to_tell": 1}}, "rev-vdW-DF2 against r²SCAN+rVV10": {"on_each_member's_sign": {"agree": 4, "disagree": 0}, "on_each_pair's_order": {"agree": 5, "disagree": 0, "too_close_to_tell": 1}, "mean_difference": 0.182, "mean_absolute_difference_as_percent_of_the_mean_size": 18.5, "mean_absolute_difference_in_changes_between_members_as_percent_of_their_mean_size": 9.0}, "RPBE-D3 against r²SCAN+rVV10": {"on_each_member's_sign": {"agree": 4, "disagree": 0}, "on_each_pair's_order": {"agree": 5, "disagree": 0, "too_close_to_tell": 1}, "mean_difference": 0.127, "mean_absolute_difference_as_percent_of_the_mean_size": 12.9, "mean_absolute_difference_in_changes_between_members_as_percent_of_their_mean_size": 25.0}, "HSE06-D3 against r²SCAN+rVV10": {"on_each_member's_sign": {"agree": 4, "disagree": 0}, "on_each_pair's_order": {"agree": 5, "disagree": 0, "too_close_to_tell": 1}, "mean_difference": -0.148, "mean_absolute_difference_as_percent_of_the_mean_size": 15.0, "mean_absolute_difference_in_changes_between_members_as_percent_of_their_mean_size": 23.9}, "ωB97M-V against r²SCAN+rVV10": {"on_each_member's_sign": {"agree": 4, "disagree": 0}, "on_each_pair's_order": {"agree": 5, "disagree": 0, "too_close_to_tell": 1}, "mean_difference": -0.035, "mean_absolute_difference_as_percent_of_the_mean_size": 3.6, "mean_absolute_difference_in_changes_between_members_as_percent_of_their_mean_size": 8.5}}}]}